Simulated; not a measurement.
{"formula": "La2InSe", "space_group": "Cmcm", "property": "plasma frequency and Fermi velocity", "method": {"name": "r²SCAN+rVV10", "program": "The DFT code and BoltzTraP2 26.3.1", "known_error": "In our tests on 28 metals, its plasma frequencies missed the measured ones by 13% in the median and were mostly too high, most of all in the magnets Fe and FeSn, at 1.7 and 2.6 times the measured."}, "notes": ["BoltzTraP2 interpolated the bands from 398 irreducible k-points. The sums over the Fermi surface are at 300 K, without spin–orbit coupling. The plasma frequency is Drude's, unscreened. All electrons are taken to have one mean free path λ, which isn't calculated. Correlations that make electrons heavier are left out."], "structure": {"cell": {"a": 4.502, "b": 24.437, "c": 4.435}, "sites": [["La", "4c", 0, 0.07, 0.25], ["La", "4c", 0, 0.3151, 0.25], ["In", "4c", 0, 0.4598, 0.25], ["Se", "4c", 0, 0.1924, 0.25]], "relaxed_in": "r²SCAN+rVV10", "starting_structure": "a guess, made by putting other elements into a known structure and scaling its cell"}, "values": {"plasma_frequency_eV": 2.61, "rms_fermi_velocity_1e5_m_per_s": 3.56, "resistivity_times_mean_free_path_1e-16_ohm_m2": 27.7, "lowest_plasma_frequency_eV": 2.02, "highest_plasma_frequency_eV": 3.35, "resistivity_times_mean_free_path_along_best_axis_1e-16_ohm_m2": 18.0, "resistivity_times_mean_free_path_along_worst_axis_1e-16_ohm_m2": 40.2}, "ground_state": {"method": "r²SCAN+rVV10", "program": "dft", "energy_above_hull_meV_per_atom": 41, "magnetic_order": "none"}, "notes_on_the_results": {"notes": ["The plasma frequency is 3.35 eV along c, 2.29 along a and 2.02 along b, with a root mean square of 2.61. On their own k-mesh, these sums have 0.63 states per eV and atom at the Fermi level.", "The resistivity times λ is 18.0 × 10⁻¹⁶ Ω m² along c, 35.8 along a and 40.2 along b, with a harmonic mean of 27.7."]}, "run_times": {"this_property": ["r²SCAN+rVV10 single point with band energies, 5 runs (8 atoms, 243 k-points): from 10 s (bands at 162 k-points) to 20 s (bands at 320 k-points) on 16 vCPUs (AMD EPYC), summing to 76 s.", "BoltzTraP2, band interpolation and Boltzmann transport, 3 runs (8 atoms, 6 bands): from 4 s (68 irreducible k-points) to 4 s (398 irreducible k-points) on 4 vCPUs (AMD EPYC), summing to 12 s.", "Together these used 21 vCPU-minutes."]}}